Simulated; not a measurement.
{"formula": "CaNi2H6", "space_group": "P6/mmm", "property": "Bader charges", "method": {"name": "r²SCAN, with Bader's analysis of the density", "program": "our DFT code", "known_error": "In our tests on over 100 crystals, our DFT code's and VASP's mean charges of an element differed by 0.01 e in the median, and by about 0.3 e at most, in perchlorates, where our DFT code's match a calculation with all the electrons."}, "notes": ["A Bader charge is not an oxidation state: in a salt it's usually smaller, and in an alloy it also counts how the atoms share the space.", "Our own script averages the atoms' charges, and gives any maximum of the density on a bond between two like atoms of a non-metal or metalloid to those atoms.", "Electrons between the atoms, as in an electride, count as an atom's unless the density has a maximum there."], "values": {"mean_charges_e": {"Ca": 1.53, "Ni": 0.29, "H": -0.35}, "mean_basin_volumes_Å3": {"Ca": 13.1, "Ni": 12.2, "H": 5.6}}, "structure": {"cell": {"a": 4.413, "c": 4.227}, "sites": [["Ca", "1a", 0, 0, 0], ["Ni", "2d", "1/3", "2/3", 0.5], ["H", "6i", 0.5, 0, 0.2669]], "relaxed_in": "r²SCAN", "starting_structure": "a guess, made by putting other elements into another crystal's structure, and relaxing or resizing it with learned potentials"}, "ground_state": {"method": "r²SCAN", "program": "our DFT code", "energy_above_hull_meV_per_atom": 0, "magnetic_order": "none"}, "run_times": {"this_property": ["Our DFT code, r²SCAN single point with Bader charges (9 atoms, 1,452 k-points): 13 s on 4 vCPUs (Intel Xeon)."]}}